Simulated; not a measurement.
{"formula": "ZrPd4As2", "space_group": "P4_2/mnm", "property": "orbital make-up of the electronic states", "method": {"name": "r²SCAN, with Löwdin's projections of the states", "program": "our DFT code", "known_error": "In our tests on 61 crystals, our DFT code and VASP agreed within 0.05 eV on a centre and 1 point on a share nine times in ten, but another choice of orbitals often changes a share by 10 to 60% of itself, and typically moves a centre by 0.1 eV, or by 0.3 for an early metal's d and 0.7 for a metal's p."}, "notes": ["Our DFT code projects the states on free atoms' orbitals, made orthogonal by Löwdin's method, and our own script averages over energy, so counts and shares are approximate.", "A shell's centre is the mean energy of the middle 80% of its filled states, over all its element's atoms, and its marks are the means around their 10% and 90% points. Its count includes its share of the bonds, so a formally empty shell has one too.", "Energies are from the Fermi level, and states are counted down to −12 eV, or −17 for Zr 4d, As 4s and As 4p. A shell may have gaps between its marks, so its centre is a mean and needn't be a level. Weight in a distant band can pull a mark far out, and the centre too.", "Densities of states are of both spins, and are converged to about 5%, except beside narrow peaks and in dips. Those at the Fermi level are averaged over about 0.1 eV, so beside a steep edge they take in its tail.", "The rest of the states lies in shells that aren't named, such as most elements' outer s, or in no orbital, as between the atoms. Most metals' empty p shells aren't projected on, so their neighbours' counts and shares take in part of that weight."], "values": {"filled_shells": {"Zr 4d": {"electrons_per_atom": 2.9, "centre_eV": -2.29, "lower_mark_eV": -6.5, "upper_mark_eV": -0.3}, "Pd 4d": {"electrons_per_atom": 9.2, "centre_eV": -3.34, "lower_mark_eV": -5.6, "upper_mark_eV": -1.4}, "As 4s": {"electrons_per_atom": 1.6, "centre_eV": -12.3, "lower_mark_eV": -12.9, "upper_mark_eV": -6.1}, "As 4p": {"electrons_per_atom": 3.6, "centre_eV": -4.68, "lower_mark_eV": -6.6, "upper_mark_eV": -0.9}}, "states_at_the_fermi_level_per_eV_per_atom": 0.76, "mean_states_per_eV_per_atom_in_ranges_from_the_fermi_level": {"−1.5 to 0 eV": 0.65, "−0.3 to 0 eV": 0.57, "0 to 0.3 eV": 0.62, "0 to 1.5 eV": 0.43}, "shares_at_the_fermi_level_percent": {"Pd 4d": 40, "Zr 4d": 33, "As 4p": 17, "As 4s": 2, "the rest": 8}, "states_at_the_fermi_level_per_eV_per_atom_of_its_element": {"Zr 4d": 1.77, "Pd 4d": 0.53, "As 4s": 0.058, "As 4p": 0.46}}, "structure": {"cell": {"a": 7.55, "c": 4.061}, "sites": [["Zr", "2a", 0, 0, 0], ["Pd", "8i", 0.1736, 0.5742, 0], ["As", "4f", 0.2657, 0.2657, 0]], "relaxed_in": "r²SCAN", "starting_structure": "a guess, made by putting other elements into another crystal's structure, and relaxing or resizing it with learned potentials"}, "ground_state": {"method": "r²SCAN", "program": "our DFT code", "energy_above_hull_meV_per_atom": 112, "magnetic_order": "none"}, "notes_on_the_results": {"notes": ["Within 1.5 eV of the Fermi level the density of states, per eV and atom and averaged over about 0.1 eV, is highest (0.82) at the lower end of that range. Within 1.5 eV of the Fermi level it is lowest (0.28) at +0.50 eV."]}, "run_times": {"this_property": ["Our DFT code, r²SCAN single point with density of states (14 atoms, 225 k-points, 1,296-point k-mesh for the density of states): 36 s on 16 vCPUs (Intel Xeon)."]}}